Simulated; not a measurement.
{"subject": "Diffusion of W in place of Cu, with one Cu vacancy, along the (211) twin boundary of CuAl2 (θ phase)", "series": ["Vacancies, alone or with a guest, diffusing along the (211) twin boundary of CuAl2 (θ phase), in which the moving element changes", "Diffusion of W in place of Cu, with one Cu vacancy, along grain boundaries of CuAl2 (θ phase), in which the boundary changes"], "method": "Plane-wave PAW r²SCAN, at a cutoff of 450 eV, with no spin–orbit coupling, zero-point energy, tunnelling or entropy. The periodic cell has 144 sites and one defect, 8.4 Å from its images. Its size is fixed, as are the atoms at its second boundary, 14.1 Å away. The perfect crystal's cell has 96 sites, and meshes that are about as dense. A learned potential proposed the defect's forms and the hops between them, some of several atoms at once, within about 4.5 Å of the boundary. An optimiser of ours then relaxed on r²SCAN's forces the forms that might be lowest, and the forms and saddles of the lowest routes, aiming at 0.03 eV/Å, on 5 k-points and with a Gaussian smearing of 0.25 eV. It passed by those of the host's hops that the potential, corrected by the case's DFT results, put about 0.3 eV or more under their route's top. Hops in which atoms pass from site to site in a ring round the cell, or that take an antisite about half its width from the rest of the defect, were left out. Each relaxed hop was traced from end to end, in steps that move no atom by more than about 1 Å, so a short one may have no points but its ends and its top. No frequencies were calculated. Each energy is a single point on 27 k-points, with a search for lower electronic states, extrapolated from a smearing of 0.15 eV. There the program solves a few k-points and interpolates to the rest, and the search's trials take a coarser mesh. The other methods are such single points on r²SCAN's deciding structures, on 27 k-points, scaled to their own volume of CuAl2: PBEsol (360 eV, lengths × 1.0011) and RPBE (360 eV, lengths × 1.0199). Lengths, charges and moments are r²SCAN's. A route is a chain of hops that carries W on without end, at least partly along the named direction, and its migration barrier is its highest point over that defect's lowest form. A guest and its vacancy or extra atom travel together, within about half the cell's width, so routes on which they part are left out. Of the host's atoms only Cu was sent from site to site, so forms and routes with antisites weren't sought, though any that turned up count. They could raise or lower the barrier. Each migration barrier counts from the lowest state in its own cell, so where the boundary binds the mover it can have a higher one than the crystal and still carry more.", "known_errors": "In random cases without a gap, a second search, twice as hard and on another potential, changed the easiest direction's value by 0.03 eV on average (2% of the mean value), and by over 0.1 eV in 4 of 32, and the other direction's by 0.02 eV on average (1% of the mean value), and by over 0.1 eV in 3 of 32. In tests, mostly of metals' grain boundaries, a new search in a cell of about twice the area changed the easiest direction's value by 0.15 eV on average (8% of the mean value), and by over 0.1 eV in 7 of 12, and the other direction's by 0.13 eV on average (6% of the mean value), and by over 0.1 eV in 3 of 11. One ordered boundary or interface at 0 K isn't a real one, which is more disordered and has many routes. ", "lab_check": "Too few measurements could be compared to pass or fail our migration barriers in conducting compounds. The mean error of r²SCAN was 1.56 eV for 3 loosely measured activation energies of guests in films of TiN (205% of their size, with all of ours too high). Such measurements disagree widely, and a film may have open gaps between its grains.", "clean_boundary": {"method": "r²SCAN", "crystal": "θ phase", "disorientation_deg": 68.16, "energy_J_m2": 0.283, "excess_volume_A": -0.0, "work_of_separation_J_m2": 2.2, "roomiest_hole_radius_A": 2.11, "roomiest_hole_radius_in_the_bulk_A": 1.85, "repeat_in_coincidence_cells": 1, "found_by": "A search of 873 trials on interatomic potentials, ranked by the learned PET-MAD, varied the grains' slide, the boundary's number of atoms and its repeat, at the crystal's composition. r²SCAN relaxed the lowest candidates, and this is the lowest of those that ended soundly, or the simplest that ties with it."}, "doubts": ["At the boundary a lone Cu vacancy's lowest route passes through antisites in r²SCAN. Those weren't sought systematically beside the guest, so the guest's barrier may be too high, and its values don't compare with that vacancy's.", "Some of these results are doubtful; see the notes after them."], "in_the_perfect_crystal": [{"defect": "W in place of Cu, with one Cu vacancy", "searched": {"PET-MAD": {"starts": 111, "forms": 44, "paths": 190}, "r²SCAN": {"forms": 6, "paths": 3}}, "forms": [{"form": "A", "W": {"neighbours_A": {"Al": [2.53, 2.65, 2.65, 2.79, 2.79, 2.88, 2.88, 2.88, 2.88, 3.22], "Cu": [2.93, 2.93]}, "next_atom_beyond_those_A": 3.5, "Voronoi_volume_A3": 15.8, "from_the_nearest_Cu_site_A": 2.97, "moment_muB": 0.0}, "antisites": ["Al on Cu, 2.6 Å from the empty site"], "atoms_between_sites": ["Al", "Al", "W"], "element_of_the_empty_site": "Al", "emptiest_Cu_site_before_it_was_emptied": {"neighbours_A": {"Cu": [2.4, 2.4], "Al": [2.56, 2.56, 2.56, 2.56, 2.56, 2.56, 2.56, 2.56]}, "next_atom_beyond_those_A": 4.24, "Voronoi_volume_A3": 12.1}, "nearest_atom_to_that_site_now_A": 0.69, "W_to_that_A": 2.98, "host_atoms_well_off_their_sites": 2, "over_the_lowest_form_eV": {"r²SCAN": 0.0}}, {"form": "B", "W": {"neighbours_A": {"Al": [2.54, 2.62, 2.78, 2.79, 2.83, 2.83, 2.83, 2.94, 2.97, 3.23], "Cu": [2.86, 2.88]}, "next_atom_beyond_those_A": 3.67, "Voronoi_volume_A3": 16.0, "from_the_nearest_Cu_site_A": 2.85, "moment_muB": 0.0}, "antisites": ["Al on Cu, 2.4 Å from the empty site"], "atoms_between_sites": ["W"], "element_of_the_empty_site": "Cu", "emptiest_Cu_site_before_it_was_emptied": {"neighbours_A": {"Cu": [2.4, 2.4], "Al": [2.56, 2.56, 2.56, 2.56, 2.56, 2.56, 2.56, 2.56]}, "next_atom_beyond_those_A": 4.24, "Voronoi_volume_A3": 12.1}, "nearest_atom_to_that_site_now_A": 2.01, "W_to_that_A": 2.88, "host_atoms_well_off_their_sites": 1, "over_the_lowest_form_eV": {"r²SCAN": 0.13}}, {"form": "C", "W": {"neighbours_A": {"Cu": [2.47, 2.47], "Al": [2.6, 2.6, 2.61, 2.61, 2.62, 2.62, 2.64, 2.64]}, "next_atom_beyond_those_A": 4.23, "Voronoi_volume_A3": 13.0, "from_the_nearest_Cu_site_A": 0.09, "Bader_charge_e": -3.59, "moment_muB": 0.0}, "emptiest_Cu_site_before_it_was_emptied": {"neighbours_A": {"Cu": [2.4, 2.4], "Al": [2.56, 2.56, 2.56, 2.56, 2.56, 2.56, 2.56, 2.56]}, "next_atom_beyond_those_A": 4.24, "Voronoi_volume_A3": 12.1}, "nearest_atom_to_that_site_now_A": 2.34, "W_to_that_A": 4.16, "over_the_lowest_form_eV": {"r²SCAN": 0.29}}], "main_hops": [{"hop": 1, "between_forms": ["one that isn't listed", "one that isn't listed"], "atoms_that_move_A": [["Al", 2.45], ["Al", 2.35]], "Al_at_the_top": {"neighbours_A": {"Cu": [2.37, 2.43], "W": [2.63], "Al": [2.63, 2.64, 2.64, 2.74, 2.75, 2.76, 2.92]}, "next_atom_beyond_those_A": 3.93, "Voronoi_volume_A3": 14.5, "moment_muB": 0.0}, "top_over_the_lowest_form_eV": {"r²SCAN": 0.91}}, {"hop": 2, "between_forms": ["A", "C"], "atoms_that_move_A": [["W", 2.92], ["Al", 2.05], ["Al", 2.03]], "W_at_the_top": {"neighbours_A": {"Cu": [2.56, 2.83], "Al": [2.57, 2.59, 2.69, 2.74, 2.76, 2.94, 3.15]}, "next_atom_beyond_those_A": 3.3, "Voronoi_volume_A3": 16.9, "moment_muB": 0.0}, "top_over_its_two_ends_eV": {"r²SCAN": [1.02, 0.73]}, "top_over_the_lowest_form_eV": {"r²SCAN": 1.02}}], "lowest_route_in_any_direction": {"hops_in_a_repeat": 12, "repeat_A": 4.8, "highest_hop": 2, "migration_barrier_eV": {"r²SCAN": 1.02, "PBEsol": 0.85, "RPBE": 0.83}}}], "at_the_boundary": [{"defect": "W in place of Cu, with one Cu vacancy", "searched": {"PET-MAD": {"starts": 542, "forms": 384, "paths": 574}, "r²SCAN": {"forms": 19, "paths": 8, "further_tops_looked_at": 6}}, "forms": [{"form": "A", "W": {"height_A": 0.54, "neighbours_A": {"Al": [2.58, 2.6, 2.6, 2.63, 2.7, 2.71, 2.72, 2.93], "Cu": [2.73, 2.77, 2.87, 2.92, 3.13]}, "next_atom_beyond_those_A": 3.88, "Voronoi_volume_A3": 14.3, "from_the_nearest_Cu_site_A": 2.63, "moment_muB": 0.0}, "antisites": ["Al on Cu, 2.5 Å from the empty site"], "atoms_between_sites": ["Al", "W"], "element_of_the_empty_site": "Al", "emptiest_Cu_site_before_it_was_emptied": {"height_A": 0.45, "neighbours_A": {"Cu": [2.42, 2.56], "Al": [2.49, 2.5, 2.51, 2.53, 2.55, 2.55, 2.57, 2.71]}, "next_atom_beyond_those_A": 4.05, "Voronoi_volume_A3": 12.4}, "nearest_atom_to_that_site_now_A": 0.43, "W_to_that_A": 3.05, "host_atoms_well_off_their_sites": 2, "over_the_lowest_form_eV": {"r²SCAN": 0.0}}, {"form": "B", "W": {"height_A": 1.4, "neighbours_A": {"Al": [2.57, 2.6, 2.61, 2.65, 2.66, 2.67, 2.77, 2.82, 2.83], "Cu": [2.79]}, "next_atom_beyond_those_A": 3.38, "Voronoi_volume_A3": 15.5, "from_the_nearest_Cu_site_A": 0.47, "moment_muB": 0.0}, "emptiest_Cu_site_before_it_was_emptied": {"height_A": 0.71, "neighbours_A": {"Cu": [2.38, 2.42, 2.47], "Al": [2.54, 2.55, 2.56, 2.57, 2.64, 2.67, 2.78]}, "next_atom_beyond_those_A": 3.09, "Voronoi_volume_A3": 12.7}, "nearest_atom_to_that_site_now_A": 2.09, "W_to_that_A": 2.09, "over_the_lowest_form_eV": {"r²SCAN": 0.16}}, {"form": "C", "W": {"height_A": 1.57, "neighbours_A": {"Al": [2.49, 2.58, 2.62, 2.65, 2.73, 2.74, 2.74, 2.8, 2.83], "Cu": [2.54]}, "next_atom_beyond_those_A": 3.59, "Voronoi_volume_A3": 15.9, "from_the_nearest_Cu_site_A": 0.42, "moment_muB": 0.0}, "antisites": ["Al on Cu, 4.2 Å from the empty site"], "element_of_the_empty_site": "Al", "emptiest_Cu_site_before_it_was_emptied": {"height_A": 0.71, "neighbours_A": {"Cu": [2.38, 2.42, 2.47], "Al": [2.54, 2.55, 2.56, 2.57, 2.64, 2.67, 2.78]}, "next_atom_beyond_those_A": 3.09, "Voronoi_volume_A3": 12.7}, "nearest_atom_to_that_site_now_A": 0.25, "W_to_that_A": 2.49, "host_atoms_well_off_their_sites": 1, "over_the_lowest_form_eV": {"r²SCAN": 0.59}}, {"form": "D", "W": {"height_A": 1.19, "neighbours_A": {"Al": [2.57, 2.62, 2.76, 2.78, 2.82, 2.86, 2.91, 2.99, 3.11, 3.17, 3.21], "Cu": [2.61, 2.75, 2.83]}, "next_atom_beyond_those_A": 3.97, "Voronoi_volume_A3": 15.3, "from_the_nearest_Cu_site_A": 2.52, "moment_muB": 0.0}, "antisites": ["Al on Cu, 2.4 Å from the empty site", "W on Al, 4.2 Å from the empty site"], "element_of_the_empty_site": "Cu", "emptiest_Cu_site_before_it_was_emptied": {"height_A": 1.82, "neighbours_A": {"Cu": [2.38, 2.46], "Al": [2.49, 2.52, 2.55, 2.57, 2.57, 2.61, 2.62, 2.71]}, "next_atom_beyond_those_A": 3.57, "Voronoi_volume_A3": 12.7}, "nearest_atom_to_that_site_now_A": 0.35, "W_to_that_A": 2.54, "host_atoms_well_off_their_sites": 1, "over_the_lowest_form_eV": {"r²SCAN": 0.6}}, {"form": "E", "W": {"height_A": 0.56, "neighbours_A": {"Cu": [2.5, 2.52, 2.57], "Al": [2.63, 2.64, 2.66, 2.69, 2.69, 2.7, 2.85, 2.87, 2.9]}, "next_atom_beyond_those_A": 4.03, "Voronoi_volume_A3": 13.4, "from_the_nearest_Cu_site_A": 0.22, "moment_muB": 0.0}, "emptiest_Cu_site_before_it_was_emptied": {"height_A": 1.82, "neighbours_A": {"Cu": [2.38, 2.46], "Al": [2.49, 2.52, 2.55, 2.57, 2.57, 2.61, 2.62, 2.71]}, "next_atom_beyond_those_A": 3.57, "Voronoi_volume_A3": 12.7}, "nearest_atom_to_that_site_now_A": 2.2, "W_to_that_A": 4.38, "over_the_lowest_form_eV": {"r²SCAN": 0.78}}, {"form": "F", "W": {"height_A": 0.8, "neighbours_A": {"Al": [2.61, 2.64, 2.65, 2.77, 2.78, 2.79, 2.9, 2.96, 2.96, 3.11], "Cu": [2.62, 2.75, 2.95]}, "next_atom_beyond_those_A": 3.86, "Voronoi_volume_A3": 15.1, "from_the_nearest_Cu_site_A": 0.61, "moment_muB": 0.0}, "antisites": ["Al on Cu, 4.9 Å from the empty site"], "atoms_between_sites": ["Al", "Al", "Cu"], "element_of_the_empty_site": "Cu", "emptiest_Cu_site_before_it_was_emptied": {"height_A": 1.82, "neighbours_A": {"Cu": [2.38, 2.46], "Al": [2.49, 2.52, 2.55, 2.57, 2.57, 2.61, 2.62, 2.71]}, "next_atom_beyond_those_A": 3.57, "Voronoi_volume_A3": 12.7}, "nearest_atom_to_that_site_now_A": 0.28, "W_to_that_A": 4.47, "host_atoms_well_off_their_sites": 3, "over_the_lowest_form_eV": {"r²SCAN": 1.2}}], "main_hops": [{"hop": 1, "between_forms": ["D", "C"], "atoms_that_move_A": [["W", 2.16], ["Al", 2.09]], "W_at_the_top": {"height_A": 1.03, "neighbours_A": {"Cu": [2.59, 3.21], "Al": [2.63, 2.64, 2.65, 2.69, 2.78, 2.83, 2.97, 2.97]}, "next_atom_beyond_those_A": 3.56, "Voronoi_volume_A3": 17.3, "moment_muB": 0.0}, "top_over_its_two_ends_eV": {"r²SCAN": [0.81, 0.82]}, "top_over_the_lowest_form_eV": {"r²SCAN": 1.41}}, {"hop": 2, "between_forms": ["one that isn't listed", "one that isn't listed"], "atoms_that_move_A": [["Cu", 3.72], ["Al", 1.08]], "Cu_at_the_top": {"height_A": 1.76, "neighbours_A": {"Al": [2.39, 2.39, 2.39, 2.4, 2.6]}, "next_atom_beyond_those_A": 2.88, "Voronoi_volume_A3": 16.0, "Bader_charge_e": -1.66, "moment_muB": -0.0}, "top_over_the_lowest_form_eV": {"r²SCAN": 1.71}}, {"hop": 3, "between_forms": ["F", "E"], "atoms_that_move_A": [["Cu", 3.01], ["Al", 2.27], ["Al", 1.27], ["Al", 1.06]], "Cu_at_the_top": {"height_A": 1.72, "neighbours_A": {"Al": [2.38, 2.38, 2.45, 2.59, 2.79, 2.84], "W": [2.56], "Cu": [2.65]}, "next_atom_beyond_those_A": 3.12, "Voronoi_volume_A3": 15.1, "moment_muB": 0.0}, "top_over_its_two_ends_eV": {"r²SCAN": [0.71, 1.13]}, "top_over_the_lowest_form_eV": {"r²SCAN": 1.91}}], "lowest_route_along_[01-1]": {"highest_hop": 3, "migration_barrier_eV": {"r²SCAN": 1.91, "PBEsol": 1.75, "RPBE": 1.61}}, "lowest_route_along_the_normal_to_[01-1]": {"highest_hop": 3, "migration_barrier_eV": {"r²SCAN": 1.91, "PBEsol": 1.75, "RPBE": 1.61}}}], "result": {"in the perfect crystal": {"migration_barrier_eV": {"r²SCAN": 1.02, "PBEsol": 0.85, "RPBE": 0.83}}, "along [01-1]": {"migration_barrier_eV": {"r²SCAN": 1.91, "PBEsol": 1.75, "RPBE": 1.61}}, "along the normal to [01-1]": {"migration_barrier_eV": {"r²SCAN": 1.91, "PBEsol": 1.75, "RPBE": 1.61}}, "easiest_top_over_the_lowest_state_in_the_perfect_crystal_eV": {"r²SCAN": 0.86, "PBEsol": 0.56, "RPBE": 0.53}, "easiest_direction_less_the_perfect_crystal_eV": {"r²SCAN": 0.89, "PBEsol": 0.9, "RPBE": 0.78}, "with_the_segregation_energy_counted": {"about": "That difference plus the segregation energy is the change in the activation energy of the flux that this defect carries, while it's dilute and in equilibrium with the perfect crystal. A strongly bound one soon fills its sites, and then gains less. Another defect may carry more.", "easiest_direction_less_the_perfect_crystal_eV": {"r²SCAN": -0.16, "PBEsol": -0.28, "RPBE": -0.29}, "agreement": "The methods agree on the sign. In r²SCAN, PBEsol and RPBE that flux has a lower activation energy along the boundary. They span 0.13 eV, or 45% of the largest."}, "log10_rates": {"about": "The common logarithm of (kT/h) exp(−E/kT), per second, with that migration barrier as E. The prefactor is assumed, and entropies and correlation are left out, so it may be off by a few powers of ten. It's for a defect that is already there.", "at_100_C": {"easiest direction": {"r²SCAN": -12.9, "PBEsol": -10.7, "RPBE": -8.9, "spread": 4.0}, "perfect crystal": {"r²SCAN": -0.9, "PBEsol": 1.4, "RPBE": 1.7, "spread": 2.6}}, "at_400_C": {"easiest direction": {"r²SCAN": -1.2, "PBEsol": 0.0, "RPBE": 1.1, "spread": 2.3}, "perfect crystal": {"r²SCAN": 5.5, "PBEsol": 6.8, "RPBE": 6.9, "spread": 1.4}}}}, "structures": {"of": "W in place of Cu, with one Cu vacancy, at the boundary, relaxed in r²SCAN", "cell_A": [[6.8402, -4.8015, 0.0], [1.689, 9.603, 0.0], [0.0, 0.0, 28.1067]], "boundary_at_z_A": 14.05, "symbols": "Al Al Al Al Al Al Al Al Al Al Al Al Al Al Al Al Cu Cu Cu Cu Cu Cu Cu Cu Al Al Al Al Al Al Al Al Al Al Al Al Al Al Al Al Al Al Al Al Al Al Al Al Al Al Al Al Al Al Al Al Al Al Al Al Al Al Al Al Al Al Al Al Al Al Al Al Al Al Al Al Al Al Al Al Al Al Al Al Al Al Al Al Al Al Al Al Al Al Al Al Al Al Al Al Al Al Al Al Cu Cu Cu Cu Cu Cu Cu Cu Cu Cu Cu Cu Cu Cu Cu Cu Cu Cu Cu Cu Cu Cu Cu Cu Cu Cu Cu Cu Cu Cu Cu Cu Cu Cu Cu Cu Cu Cu W", "lowest_form_A": [[5.3, 4.05, 1.02], [6.82, 1.18, 1.32], [2.38, 4.43, 1.5], [3.8, 1.88, 1.7], [5.43, 0.67, 26.75], [0.71, 0.08, 27.03], [3.82, 3.08, 27.09], [7.02, 2.82, 27.39], [6.14, 8.85, 1.02], [7.67, 5.98, 1.32], [3.22, 9.23, 1.5], [4.64, 6.68, 1.7], [6.27, 5.47, 26.75], [1.55, 4.88, 27.03], [4.67, 7.88, 27.09], [7.87, 7.62, 27.39], [1.46, 2.08, 0.71], [7.63, 3.55, 1.82], [1.59, 2.34, 26.37], [3.09, 0.71, 27.65], [2.31, 6.88, 0.71], [8.48, 8.35, 1.82], [2.43, 7.14, 26.37], [3.93, 5.51, 27.65], [1.45, 2.05, 3.26], [3.84, 4.22, 3.67], [6.15, 2.61, 3.7], [8.47, 4.71, 4.0], [5.3, 0.23, 5.61], [7.62, 2.37, 5.93], [2.29, 0.75, 6.03], [4.63, 2.89, 6.34], [2.27, 3.16, 7.94], [3.78, 0.51, 8.25], [7.02, 3.69, 8.43], [0.8, 1.03, 8.67], [6.11, 1.29, 10.3], [0.78, 3.44, 10.53], [3.12, 1.83, 10.71], [5.48, 4.0, 10.87], [3.14, 4.24, 12.65], [5.75, 4.36, 13.49], [4.67, 1.7, 13.0], [1.51, 2.04, 13.26], [3.32, 0.74, 15.14], [1.8, 3.6, 15.38], [6.19, 0.35, 15.52], [4.76, 2.96, 15.8], [7.1, 2.74, 17.38], [4.75, 0.55, 17.74], [2.4, 2.17, 17.76], [0.11, 0.06, 18.12], [3.26, 4.56, 19.71], [0.93, 2.43, 20.0], [6.26, 4.04, 20.14], [3.91, 1.89, 20.45], [6.26, 1.66, 22.04], [4.76, 4.3, 22.38], [1.59, 1.11, 22.43], [7.75, 3.79, 22.78], [2.42, 3.5, 24.34], [7.74, 1.41, 24.61], [5.38, 3.0, 24.83], [3.07, 0.8, 25.1], [2.29, 6.85, 3.26], [4.69, 9.03, 3.67], [6.99, 7.41, 3.7], [9.31, 9.51, 4.0], [6.12, 5.01, 5.59], [8.48, 7.17, 5.9], [3.14, 5.55, 6.04], [5.47, 7.71, 6.3], [3.11, 7.95, 7.96], [4.62, 5.31, 8.26], [7.81, 8.48, 8.32], [1.64, 5.83, 8.7], [6.98, 6.13, 10.07], [1.66, 8.34, 10.81], [4.04, 6.6, 10.73], [6.3, 8.77, 11.03], [4.01, 8.96, 12.6], [8.59, 9.51, 12.88], [7.11, 6.72, 12.61], [2.31, 6.86, 13.34], [4.04, 5.63, 15.08], [2.59, 8.3, 15.59], [7.12, 5.19, 15.7], [5.64, 7.71, 15.78], [7.97, 7.5, 17.35], [5.55, 5.36, 17.78], [3.27, 6.95, 17.84], [0.92, 4.82, 18.11], [4.13, 9.36, 19.73], [1.77, 7.22, 20.02], [7.11, 8.84, 20.14], [4.77, 6.68, 20.46], [7.11, 6.45, 22.05], [5.6, 9.1, 22.37], [2.43, 5.91, 22.43], [8.59, 8.59, 22.77], [3.27, 8.3, 24.34], [8.59, 6.2, 24.62], [6.22, 7.8, 24.83], [3.92, 5.6, 25.1], [5.32, 0.29, 3.05], [3.8, 1.76, 4.23], [2.28, 3.21, 5.38], [8.47, 4.68, 6.56], [6.15, 1.37, 7.75], [4.6, 2.82, 8.87], [3.14, 4.3, 10.07], [6.92, 2.53, 12.36], [7.03, 2.68, 14.84], [1.0, 1.21, 15.86], [3.25, 4.5, 17.16], [4.74, 3.02, 18.34], [6.27, 1.57, 19.48], [0.08, 0.1, 20.65], [2.41, 3.43, 21.82], [3.92, 1.97, 22.98], [5.4, 0.53, 24.18], [7.75, 3.89, 25.32], [6.17, 5.09, 3.05], [4.63, 6.55, 4.22], [3.12, 8.01, 5.39], [9.32, 9.5, 6.54], [6.95, 6.17, 7.64], [5.46, 7.66, 8.84], [3.98, 9.1, 10.08], [1.62, 5.74, 11.25], [9.23, 5.86, 11.19], [6.29, 8.86, 13.61], [8.01, 7.52, 14.76], [1.72, 5.99, 15.98], [4.13, 9.29, 17.2], [5.63, 7.83, 18.35], [7.12, 6.37, 19.52], [0.91, 4.9, 20.65], [3.26, 8.23, 21.82], [4.76, 6.77, 22.99], [6.25, 5.33, 24.18], [8.6, 8.69, 25.32], [-0.1, -0.13, 13.51]], "top_of_the_easiest_route_A": [[5.3, 4.05, 1.02], [6.82, 1.18, 1.32], [2.38, 4.43, 1.5], [3.8, 1.88, 1.7], [5.43, 0.67, 26.75], [0.71, 0.08, 27.03], [3.82, 3.08, 27.09], [7.02, 2.82, 27.39], [6.14, 8.85, 1.02], [7.67, 5.98, 1.32], [3.22, 9.23, 1.5], [4.64, 6.68, 1.7], [6.27, 5.47, 26.75], [1.55, 4.88, 27.03], [4.67, 7.88, 27.09], [7.87, 7.62, 27.39], [1.46, 2.08, 0.71], [7.63, 3.55, 1.82], [1.59, 2.34, 26.37], [3.09, 0.71, 27.65], [2.31, 6.88, 0.71], [8.48, 8.35, 1.82], [2.43, 7.14, 26.37], [3.93, 5.51, 27.65], [1.46, 2.06, 3.26], [3.86, 4.24, 3.67], [6.16, 2.62, 3.7], [8.48, 4.72, 4.0], [5.31, 0.23, 5.6], [7.65, 2.39, 5.91], [2.32, 0.76, 6.04], [4.67, 2.91, 6.32], [2.3, 3.15, 7.92], [3.82, 0.53, 8.26], [6.99, 3.71, 8.3], [0.82, 1.04, 8.68], [6.15, 1.31, 10.21], [0.82, 3.48, 10.6], [3.24, 1.84, 10.78], [5.48, 4.05, 10.92], [3.12, 4.17, 12.57], [7.78, 4.8, 12.91], [4.81, 1.69, 13.12], [1.54, 2.02, 13.37], [3.24, 0.72, 15.15], [1.6, 3.62, 15.51], [6.09, 0.3, 15.59], [4.81, 2.82, 15.81], [7.16, 2.66, 17.3], [4.64, 0.49, 17.76], [2.37, 2.07, 17.72], [0.05, 0.01, 18.17], [3.25, 4.5, 19.69], [0.92, 2.39, 19.97], [6.24, 3.98, 20.14], [3.89, 1.83, 20.43], [6.25, 1.62, 22.02], [4.75, 4.27, 22.38], [1.58, 1.08, 22.45], [7.73, 3.76, 22.78], [2.42, 3.49, 24.34], [7.73, 1.4, 24.62], [5.37, 2.99, 24.83], [3.07, 0.79, 25.1], [2.3, 6.86, 3.26], [4.7, 9.03, 3.66], [7.0, 7.42, 3.7], [9.33, 9.52, 3.99], [6.16, 5.04, 5.61], [8.5, 7.19, 5.91], [3.16, 5.56, 6.05], [5.51, 7.72, 6.34], [3.17, 7.99, 7.94], [4.67, 5.33, 8.27], [7.85, 8.52, 8.36], [1.69, 5.83, 8.63], [7.01, 6.17, 10.27], [1.7, 8.28, 10.46], [4.02, 6.65, 10.7], [6.36, 8.83, 11.05], [4.09, 9.12, 12.63], [8.85, 9.67, 13.15], [5.5, 6.57, 12.99], [2.55, 6.98, 13.21], [3.9, 5.35, 14.95], [2.33, 9.61, 15.3], [6.6, 5.05, 15.48], [5.47, 7.59, 15.77], [7.92, 7.42, 17.31], [5.55, 5.29, 17.85], [3.3, 6.85, 18.05], [0.92, 4.79, 18.09], [4.08, 9.32, 19.67], [1.68, 7.22, 20.07], [7.09, 8.81, 20.14], [4.75, 6.64, 20.45], [7.11, 6.44, 22.06], [5.6, 9.08, 22.36], [2.41, 5.88, 22.44], [8.59, 8.58, 22.78], [3.26, 8.29, 24.34], [8.57, 6.21, 24.62], [6.22, 7.8, 24.82], [3.91, 5.59, 25.1], [5.33, 0.3, 3.05], [3.81, 1.76, 4.22], [2.31, 3.22, 5.38], [8.5, 4.72, 6.54], [6.17, 1.38, 7.71], [4.65, 2.85, 8.85], [3.15, 4.29, 10.04], [0.82, 1.0, 11.23], [6.99, 2.53, 12.15], [5.41, 4.08, 13.48], [-0.57, 2.39, 14.86], [3.21, 4.47, 17.11], [4.71, 2.97, 18.34], [6.26, 1.52, 19.45], [0.07, 0.09, 20.69], [2.4, 3.4, 21.81], [3.92, 1.94, 22.97], [5.4, 0.52, 24.18], [7.75, 3.88, 25.32], [6.17, 5.1, 3.05], [4.65, 6.56, 4.24], [3.15, 8.03, 5.39], [9.34, 9.5, 6.53], [7.01, 6.2, 7.72], [5.5, 7.67, 8.88], [4.04, 9.15, 10.08], [1.68, 5.78, 11.18], [7.82, 7.34, 12.37], [6.36, 8.84, 13.68], [2.7, 7.24, 15.78], [3.95, 9.18, 17.09], [5.61, 7.79, 18.33], [7.1, 6.34, 19.53], [0.9, 4.85, 20.64], [3.25, 8.21, 21.82], [4.75, 6.75, 22.97], [6.24, 5.32, 24.18], [8.6, 8.69, 25.32], [7.23, 2.58, 14.67]]}, "notes_on_the_results": {"doubts": ["For W in place of Cu, with one Cu vacancy, at the boundary: its lowest form has an atom on another element's site, and might come apart. Such forms weren't sought systematically, so other cells may have one that was missed. In r²SCAN, at the relaxations' settings, it lies 0.10 eV under the lowest relaxed form with none, from which its barriers would be that much lower. The relaxed hops of its routes don't pass that form, so its barriers assume equilibrium between the forms, and leaving it may take more.", "For W in place of Cu, with one Cu vacancy, at the boundary: its route along [01-1] passes a form with an atom on another element's site, and such routes weren't sought systematically.", "For W in place of Cu, with one Cu vacancy, at the boundary: its route along the normal to [01-1] passes a form with an atom on another element's site, and such routes weren't sought systematically.", "For W in place of Cu, with one Cu vacancy, at the boundary: its highest hop along [01-1] moves 4 atoms at once, by 7.6 Å in all, in a cell only 8.4 Å wide, so its barrier may depend on that width.", "For W in place of Cu, with one Cu vacancy, at the boundary: its highest hop along the normal to [01-1] moves 4 atoms at once, by 7.6 Å in all, in a cell only 8.4 Å wide, so its barrier may depend on that width.", "For W in place of Cu, with one Cu vacancy, in the perfect crystal: its lowest form has an atom on another element's site, and might come apart. Such forms weren't sought systematically, so other cells may have one that was missed. In r²SCAN, at the relaxations' settings, it lies 0.20 eV under the lowest relaxed form with none, from which its barriers would be that much lower.", "For W in place of Cu, with one Cu vacancy, in the perfect crystal: its route in any direction passes a form with an atom on another element's site, and such routes weren't sought systematically."]}, "run_times": ["search for forms and paths on the learned potential PET-MAD (143 atoms): 7,778 s on 16 vCPUs (AMD EPYC).", "r²SCAN relaxations of forms, paths and saddles in the DFT code, 15 runs (143 atoms): 10 to 140 s each on one H100.", "force constants on the learned potential PET-MAD, from which DFT's optimiser starts, 11 runs (143 atoms): 35 to 176 s each on 8 vCPUs (AMD EPYC, Intel Xeon).", "search for forms and paths on the learned potential PET-MAD, 16 runs (95 to 143 atoms): 2 to 1,131 s each on 8 vCPUs (AMD EPYC, Intel Xeon).", "r²SCAN single point, with a search for lower electronic states, in the DFT code, 14 runs (95 to 143 atoms): 19 to 33 s each on one H100.", "PBEsol stresses of the perfect crystal, for its lattice, in the DFT code (6 atoms): 51 s on 16 vCPUs (AMD EPYC).", "PBEsol single point, with a search for lower electronic states, in the DFT code, 4 runs (95 to 143 atoms): 16 to 20 s each on one H100.", "RPBE stresses of the perfect crystal, for its lattice, in the DFT code (6 atoms): 49 s on 16 vCPUs (AMD EPYC).", "RPBE single point, with a search for lower electronic states, in the DFT code, 4 runs (95 to 143 atoms): 15 to 21 s each on one H100.", "r²SCAN single point, with a search for lower electronic states, in the DFT code (144 atoms): 30 s on one H200.", "PBEsol single point, with a search for lower electronic states, in the DFT code (144 atoms): 15 s on one H200.", "RPBE single point, with a search for lower electronic states, in the DFT code (144 atoms): 20 s on one H200.", "r²SCAN relaxations of forms, paths and saddles in the DFT code, 9 runs (95 atoms): 212 to 2,092 s each on 8 vCPUs (AMD EPYC, AMD EPYC 9755).", "r²SCAN single point, with a search for lower electronic states, in the DFT code (96 atoms): 247 s on 8 vCPUs (AMD EPYC).", "PBEsol single point, with a search for lower electronic states, in the DFT code (96 atoms): 120 s on 8 vCPUs (AMD EPYC).", "RPBE single point, with a search for lower electronic states, in the DFT code (96 atoms): 129 s on 8 vCPUs (AMD EPYC)."]}